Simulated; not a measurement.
{"material": "Pnma Sb₂S₃(101) on I4/m Ga₂Te₅(101)", "family": "junctions of semiconductors and insulators", "design": {"substrate": "Ga2Te5", "film": "Sb2S3", "fit": 1}, "method": "One abrupt interface between two stoichiometric slabs in vacuum, at 0 K, with the film strained to the substrate. Indices are on the axes of each space group's standard setting. Each crystal was relaxed beforehand in r²SCAN+rVV10 in VASP. The learned potential PET-MAD ranked its faces and endings, and with D3 chose the arrangement, and but for magnetic metals and some other magnets set the film's thinning and inner displacements and each slab's far face, which DFT holds as they are. r²SCAN+rVV10 in our DFT code (PAW, 480 eV, dipole correction) relaxed up to 6 Å on each side of the interface, and the same atoms of each slab alone, for up to three pairs of endings. The values are those of the pair with the highest work of separation less the cost of its two cuts, which is the potential's less what the bare slabs gain in DFT. Band edges are those of the unstrained bulk crystals in HSE06, plus any spin–orbit shift from r²SCAN in VASP, lined up by the atoms' potentials in each slab's middle, and followed to the interface along any field there.", "check_against_measurements": {"summary": "The valence offsets were compared with published measurements on 103 pairs, whatever face was measured, and the conduction offsets on 40, many of them derived from measured gaps. They were 0.91 and 0.93 eV off (root mean square). Half of the valence offsets were within 0.38 eV, but 19 missed by over 1 eV, and the worst by 3.9 eV. Sorted afterwards, those with a face that is said to be made neutral by a partly filled plane, or with a warning of a field, did no better than predicting no change, and those with a gap of over 6 eV were about 1.2 eV off. The work and the dipole are unchecked. About a fifth of the library was added after this comparison: most of its magnets, ordered alloys and semimetals, every crystal of over 24 atoms, and those with Pr, Nd or a noble gas.", "properties": {"valence offset": {"bar": "missed, with a mean error in a change of 0.92 eV, against a bar of 0.35 and 1.76 for predicting no change", "least_change_taken_as_resolved": "0.95 eV"}, "conduction offset": {"bar": "missed, with a mean error in a change of 0.70 eV, against a bar of 0.35 and 1.42 for predicting no change", "least_change_taken_as_resolved": "0.95 eV"}}}, "warnings": ["Nothing tests how far the two crystals would react in time, or whether this interface could be grown. Other faces, endings or oxygen contents can give very different values."], "caution": "Some of these results are doubtful; see the notes after them.", "substrate": {"formula": "Ga2Te5", "space_group": "I4/m", "lattice_lengths_A": [8.016, 8.016, 6.861], "face": "(101)", "cells_in_the_ending": 1, "outer_planes_before_relaxing": "Te, Ga at 0.4 Å, Te at 0.8 Å, Te at 1.7 Å", "on_the_relaxed_bare_face": "each element's outermost atom lies at a depth of 0.0 Å for Te and 1.4 Å for Ga", "hse06_gap_eV": 1.5, "r2scan_rvv10_gap_without_spin_orbit_coupling_eV": 1.18, "spin_orbit_coupling_included": true, "bare_ionisation_energy_eV": 5.44, "bare_electron_affinity_eV": 3.95}, "film": {"formula": "Sb2S3", "space_group": "Pnma", "lattice_lengths_A": [11.443, 3.839, 11.22], "face": "(101)", "cells_in_the_ending": 1, "outer_planes_before_relaxing": "S, S at 1.3 Å, Sb at 1.7 Å, SbS at 2.1 Å", "on_the_relaxed_bare_face": "each element's outermost atom lies at a depth of 0.0 Å for S and 1.5 Å for Sb", "note": "The lattice lengths are the unstrained crystal's, and the bare levels the strained film's.", "hse06_gap_eV": 1.78, "r2scan_rvv10_gap_without_spin_orbit_coupling_eV": 1.47, "spin_orbit_coupling_included": true, "bare_ionisation_energy_eV": 6.34, "bare_electron_affinity_eV": 4.56}, "fit": "2 cells of Sb₂S₃(101) on 3 of Ga₂Te₅(101), with [010] along [010], in 126.9 Å² and 225 atoms; the film is strained by +4.4% and −1.2% in the plane and −1.7% along its normal", "values": {"valence_offset_eV": -1.04, "conduction_offset_eV": -0.75, "work_of_separation_J_per_m2": 0.26, "shortest_distance_across_A": 2.35, "interface_dipole_eV": -0.14, "alignment": "staggered (type II), with the lower conduction edge in Sb₂S₃ and the higher valence edge in Ga₂Te₅"}, "standard_errors": {}, "definitions": {"valence_offset_eV": "The film's valence edge less the substrate's.", "conduction_offset_eV": "The film's conduction edge less the substrate's.", "work_of_separation_J_per_m2": "The energy to part the interface into two relaxed slabs, with the film still strained.", "shortest_distance_across_A": "The shortest distance between an atom of the substrate and one of the film.", "interface_dipole_eV": "How far joining raises the film's levels against the substrate's, from where a common vacuum level puts them."}, "search": ["the learned potential PET-MAD, with D3's dispersion, relaxed 32 placings, and has a work of separation of 0.29 J/m² for this one", "Ga₂Te₅ ends, before relaxing and in one cell of its face, in Te, Ga at 0.4 Å, Te at 0.8 Å, Te at 1.7 Å", "Sb₂S₃ ends, before relaxing and in one cell of its face, in S, S at 1.3 Å, Sb at 1.7 Å, SbS at 2.1 Å"], "other_endings": [], "bonding": "shortest distance across 2.35 Å (S–Ga, the film's atom first); contacts within 1.17 times their covalent radii and 0.7 Å of both atoms' shortest: S–Ga 0.8 per nm² at 2.35 Å, Sb–Te 0.8 per nm² at 3.18 Å", "structure": {"cell_A": [[-4.849, 6.383, 0.0], [-10.178, -12.766, 0.0], [0.0, 0.0, 64.0]], "symbols": "Te Ga Te Te Te Ga Te Te Ga Te Te Te Ga Te Te Ga Te Te Te Ga Te Te Ga Te Te Te Ga Te Te Ga Te Te Te Ga Te Te Ga Te Te Te Ga Te Te Ga Te Te Te Ga Te Te Ga Te Te Te Ga Te Te Ga Te Te Te Ga Te Te Ga Te Te Te Ga Te Te Ga Te Te Te Ga Te Te Ga Te Te Te Ga Te Te Ga Te Te Te Ga Te Te Ga Te Te Te Ga Te Te Ga Te Te Te Ga Te S S Sb S Sb Sb S Sb S S S S Sb S Sb Sb S Sb S S S S Sb S Sb Sb S Sb S S S S Sb S Sb Sb S Sb S S S S Sb S Sb Sb S Sb S S S S Sb S Sb Sb S Sb S S S S Sb S Sb Sb S Sb S S S S Sb S Sb Sb S Sb S S S S Sb S Sb Sb S Sb S S S S Sb S Sb Sb S Sb S S S S Sb S Sb Sb S Sb S S S S Sb S Sb Sb S Sb S S", "substrate_atoms": 105, "positions_from_the_learned_potential_A": [[-4.95, -1.9, 6.73], [-6.09, -3.63, 8.17], [-6.7, 1.8, 7.73], [-2.77, -1.82, 8.53], [-5.07, -5.43, 9.76], [-7.69, -5.76, 9.99], [-6.72, -1.83, 10.4], [-6.87, 1.68, 12.23], [-1.06, -0.8, 12.65], [-3.67, -1.07, 12.98], [-6.15, -4.67, 13.95], [-6.85, -1.88, 14.92], [-2.83, -2.15, 15.25], [-8.5, 1.75, 15.67], [-3.79, -1.02, 17.44], [-4.61, -3.5, 17.86], [-7.22, -3.77, 18.2], [-1.3, -0.98, 19.16], [-3.77, -4.58, 20.13], [-6.39, -4.85, 20.47], [-5.42, -0.95, 20.88], [-7.35, -3.72, 22.66], [-8.16, -6.2, 23.07], [-2.37, -0.09, 23.41], [-4.85, -3.68, 24.37], [-5.55, -0.9, 25.34], [-1.54, -1.17, 25.68], [-7.2, 2.73, 26.09], [-2.45, -0.05, 27.87], [-3.24, -2.5, 28.31], [-5.87, -2.86, 28.55], [-8.31, -6.51, 29.68], [-7.32, 2.65, 30.56], [-4.84, -4.72, 30.1], [-6.0, -6.58, 31.38], [-13.35, -8.28, 6.73], [-4.32, 2.76, 8.17], [-10.26, -10.97, 7.73], [-11.17, -8.2, 8.53], [-3.3, 0.95, 9.76], [-5.91, 0.62, 9.99], [-4.94, 4.56, 10.4], [-10.42, -11.08, 12.23], [-9.46, -7.19, 12.65], [-12.07, -7.46, 12.98], [-4.37, 1.71, 13.95], [-5.07, 4.5, 14.92], [-11.23, -8.54, 15.25], [-1.87, 1.75, 15.67], [-12.2, -7.4, 17.44], [-2.83, 2.88, 17.86], [-5.44, 2.61, 18.2], [-9.7, -7.37, 19.16], [-2.0, 1.8, 20.13], [-4.61, 1.53, 20.47], [-13.83, -7.34, 20.88], [-5.57, 2.67, 22.66], [-6.39, 0.18, 23.07], [-10.77, -6.47, 23.41], [-3.07, 2.7, 24.37], [-13.95, -7.28, 25.34], [-9.94, -7.55, 25.68], [-10.75, -10.03, 26.09], [-10.93, -6.48, 27.89], [-11.75, -8.95, 28.33], [-4.18, 3.6, 28.65], [-6.38, -0.09, 29.7], [-10.95, -9.96, 30.61], [-3.4, 2.45, 30.91], [-4.01, -0.08, 31.16], [-6.73, -8.28, 6.73], [-12.72, -3.63, 8.17], [-8.48, -4.59, 7.73], [-9.39, -1.82, 8.53], [-11.7, -5.43, 9.76], [-14.31, -5.76, 9.99], [-8.49, -8.21, 10.4], [-8.64, -4.7, 12.23], [-7.68, -0.8, 12.65], [-10.29, -1.07, 12.98], [-12.77, -4.67, 13.95], [-8.62, -8.26, 14.92], [-9.46, -2.15, 15.25], [-10.27, -4.64, 15.67], [-10.42, -1.02, 17.44], [-11.23, -3.5, 17.86], [-9.0, -10.16, 18.2], [-7.92, -0.98, 19.16], [-10.4, -4.58, 20.13], [-13.01, -4.85, 20.47], [-7.2, -7.34, 20.88], [-9.12, -10.1, 22.66], [-14.79, -6.2, 23.07], [-9.0, -0.09, 23.41], [-11.47, -3.68, 24.37], [-7.33, -7.28, 25.34], [-8.16, -1.17, 25.68], [-8.98, -3.65, 26.09], [-9.24, -0.1, 27.83], [-9.94, -2.55, 28.32], [-7.71, -9.28, 28.51], [-15.0, -6.36, 29.77], [-9.14, -3.73, 30.59], [-11.62, -4.54, 30.3], [-12.76, -6.27, 31.69], [-7.4, -0.69, 57.27], [-3.95, -0.58, 56.05], [-5.92, -2.09, 55.76], [-1.21, 1.5, 55.65], [-11.37, -8.74, 55.34], [-4.57, 1.51, 54.42], [-8.35, -8.97, 54.35], [-7.99, -6.16, 53.86], [-6.34, 0.13, 53.46], [-5.49, -6.79, 53.11], [-11.63, -8.94, 52.89], [-2.95, 0.17, 52.37], [-9.09, -9.56, 52.09], [-8.75, -6.75, 51.62], [-4.79, -1.23, 51.54], [-5.78, -7.01, 50.6], [-8.14, -1.25, 50.51], [-3.45, 2.33, 50.21], [-5.44, 0.8, 49.87], [-11.22, -8.63, 49.47], [-2.16, 0.78, 48.59], [-7.94, -8.65, 48.19], [-9.94, -10.18, 47.86], [-10.1, -0.23, 47.58], [-7.61, -0.85, 47.48], [-8.58, -6.55, 46.54], [-4.64, -1.1, 46.49], [-4.27, 1.71, 46.01], [-10.38, -7.98, 45.64], [-1.74, 1.09, 45.23], [-7.9, -1.07, 44.98], [-6.98, -7.94, 44.54], [-5.37, -1.67, 44.2], [-5.0, 1.12, 43.72], [-8.79, -9.36, 43.65], [-2.03, 0.87, 42.72], [-12.14, -9.32, 42.63], [-7.45, -5.75, 42.33], [-9.44, -7.27, 41.99], [-7.46, -0.75, 41.6], [-6.16, -7.29, 40.71], [-4.19, -0.77, 40.31], [-6.18, -2.3, 39.98], [-1.5, 1.28, 39.71], [-11.61, -8.92, 39.6], [-4.85, 1.32, 38.81], [-8.65, -9.12, 38.56], [-8.32, -6.3, 38.09], [-6.55, -0.14, 37.76], [-5.73, -6.89, 37.32], [-11.9, -9.06, 37.06], [-3.08, -0.22, 36.59], [-9.36, -9.65, 36.28], [-9.01, -6.91, 35.81], [-4.93, -1.77, 35.69], [-6.01, -7.06, 34.86], [-8.42, -1.36, 34.52], [-3.64, 2.17, 34.59], [-5.56, 0.6, 34.14], [-1.81, 0.97, 33.4], [-4.97, -3.88, 57.27], [-6.37, 2.62, 56.05], [-8.34, 1.11, 55.76], [-3.63, 4.69, 55.65], [-13.79, -5.55, 55.34], [-2.14, -1.68, 54.42], [-10.77, -5.77, 54.35], [-10.41, -2.97, 53.86], [-3.91, -3.07, 53.46], [-7.91, -3.6, 53.11], [-14.05, -5.75, 52.89], [-5.37, 3.36, 52.37], [-11.51, -6.37, 52.09], [-11.17, -3.56, 51.62], [-7.21, 1.96, 51.54], [-8.21, -3.82, 50.6], [-5.71, -4.44, 50.51], [-1.02, -0.86, 50.21], [-3.01, -2.39, 49.87], [-13.64, -5.44, 49.47], [-4.58, 3.97, 48.59], [-10.37, -5.46, 48.19], [-12.36, -6.99, 47.86], [-7.67, -3.42, 47.58], [-5.18, -4.04, 47.48], [-11.01, -3.36, 46.54], [-7.06, 2.09, 46.49], [-1.85, -1.48, 46.01], [-12.8, -4.79, 45.64], [-4.17, 4.29, 45.23], [-5.48, -4.27, 44.98], [-9.41, -4.75, 44.54], [-7.8, 1.52, 44.2], [-2.58, -2.07, 43.72], [-11.21, -6.17, 43.65], [-4.46, 4.06, 42.72], [-14.56, -6.13, 42.63], [-9.87, -2.55, 42.33], [-11.86, -4.08, 41.99], [-5.04, -3.94, 41.6], [-8.58, -4.1, 40.71], [-6.62, 2.43, 40.31], [-8.61, 0.9, 39.98], [-3.92, 4.47, 39.71], [-14.03, -5.73, 39.6], [-2.36, -1.92, 38.62], [-11.06, -5.92, 38.53], [-10.73, -3.08, 38.07], [-4.23, -3.3, 37.79], [-8.22, -3.72, 37.28], [-14.31, -5.91, 37.05], [-5.72, 3.11, 36.79], [-11.85, -6.54, 36.31], [-11.47, -3.63, 35.79], [-7.29, 1.48, 35.8], [-8.44, -3.88, 34.8], [-5.99, -4.44, 34.63], [-1.39, -1.0, 34.82], [-3.17, -2.55, 34.04], [-4.18, 3.65, 32.72]], "relaxed_positions_A": [[-4.95, -1.9, 6.73], [-6.09, -3.63, 8.17], [-6.7, 1.8, 7.73], [-2.77, -1.82, 8.53], [-5.07, -5.43, 9.76], [-7.69, -5.76, 9.99], [-6.72, -1.83, 10.4], [-6.87, 1.68, 12.23], [-1.06, -0.8, 12.65], [-3.67, -1.07, 12.98], [-6.15, -4.67, 13.95], [-6.85, -1.88, 14.92], [-2.83, -2.15, 15.25], [-8.5, 1.75, 15.67], [-3.79, -1.02, 17.44], [-4.61, -3.5, 17.86], [-7.22, -3.77, 18.2], [-1.3, -0.98, 19.16], [-3.77, -4.58, 20.13], [-6.39, -4.85, 20.47], [-5.42, -0.95, 20.88], [-7.35, -3.72, 22.66], [-8.16, -6.2, 23.07], [-2.37, -0.09, 23.41], [-4.85, -3.68, 24.37], [-5.55, -0.9, 25.34], [-1.54, -1.17, 25.68], [-7.2, 2.73, 26.09], [-2.45, -0.05, 27.88], [-3.24, -2.51, 28.31], [-5.87, -2.87, 28.55], [-8.38, -6.54, 29.7], [-7.32, 2.64, 30.57], [-4.85, -4.7, 30.12], [-5.93, -6.66, 31.38], [-13.35, -8.28, 6.73], [-4.32, 2.76, 8.17], [-10.26, -10.97, 7.73], [-11.17, -8.2, 8.53], [-3.3, 0.95, 9.76], [-5.91, 0.62, 9.99], [-4.94, 4.56, 10.4], [-10.42, -11.08, 12.23], [-9.46, -7.19, 12.65], [-12.07, -7.46, 12.98], [-4.37, 1.71, 13.95], [-5.07, 4.5, 14.92], [-11.23, -8.54, 15.25], [-1.87, 1.75, 15.67], [-12.2, -7.4, 17.44], [-2.83, 2.88, 17.86], [-5.44, 2.61, 18.2], [-9.7, -7.37, 19.16], [-2.0, 1.8, 20.13], [-4.61, 1.53, 20.47], [-13.83, -7.34, 20.88], [-5.57, 2.67, 22.66], [-6.39, 0.18, 23.07], [-10.77, -6.47, 23.41], [-3.07, 2.7, 24.37], [-13.95, -7.28, 25.34], [-9.94, -7.55, 25.68], [-10.75, -10.03, 26.09], [-10.89, -6.48, 27.94], [-11.75, -8.96, 28.32], [-4.18, 3.6, 28.63], [-6.4, -0.1, 29.71], [-10.96, -9.96, 30.62], [-3.42, 2.41, 30.85], [-4.02, -0.1, 31.18], [-6.73, -8.28, 6.73], [-12.72, -3.63, 8.17], [-8.48, -4.59, 7.73], [-9.39, -1.82, 8.53], [-11.7, -5.43, 9.76], [-14.31, -5.76, 9.99], [-8.49, -8.21, 10.4], [-8.64, -4.7, 12.23], [-7.68, -0.8, 12.65], [-10.29, -1.07, 12.98], [-12.77, -4.67, 13.95], [-8.62, -8.26, 14.92], [-9.46, -2.15, 15.25], [-10.27, -4.64, 15.67], [-10.42, -1.02, 17.44], [-11.23, -3.5, 17.86], [-9.0, -10.16, 18.2], [-7.92, -0.98, 19.16], [-10.4, -4.58, 20.13], [-13.01, -4.85, 20.47], [-7.2, -7.34, 20.88], [-9.12, -10.1, 22.66], [-14.79, -6.2, 23.07], [-9.0, -0.09, 23.41], [-11.47, -3.68, 24.37], [-7.33, -7.28, 25.34], [-8.16, -1.17, 25.68], [-8.98, -3.65, 26.09], [-9.23, -0.1, 27.86], [-9.94, -2.56, 28.32], [-7.72, -9.3, 28.51], [-15.0, -6.35, 29.78], [-9.13, -3.74, 30.6], [-11.62, -4.5, 30.34], [-12.77, -6.23, 31.73], [-7.42, -0.71, 57.26], [-3.97, -0.59, 56.04], [-5.94, -2.1, 55.75], [-1.23, 1.48, 55.64], [-11.39, -8.76, 55.33], [-4.59, 1.49, 54.42], [-8.37, -8.98, 54.34], [-8.01, -6.18, 53.86], [-6.36, 0.11, 53.45], [-5.51, -6.81, 53.11], [-11.65, -8.96, 52.88], [-2.97, 0.15, 52.36], [-9.11, -9.58, 52.08], [-8.77, -6.77, 51.61], [-4.81, -1.25, 51.53], [-5.8, -7.03, 50.59], [-8.16, -1.27, 50.5], [-3.47, 2.31, 50.2], [-5.46, 0.78, 49.86], [-11.24, -8.65, 49.47], [-2.18, 0.76, 48.59], [-7.97, -8.67, 48.18], [-9.96, -10.2, 47.86], [-10.12, -0.24, 47.58], [-7.63, -0.86, 47.47], [-8.6, -6.57, 46.53], [-4.66, -1.12, 46.48], [-4.29, 1.69, 46.0], [-10.4, -8.0, 45.64], [-1.77, 1.08, 45.22], [-7.92, -1.09, 44.97], [-7.01, -7.96, 44.53], [-5.39, -1.69, 44.2], [-5.03, 1.1, 43.72], [-8.81, -9.38, 43.64], [-2.05, 0.85, 42.71], [-12.16, -9.34, 42.62], [-7.47, -5.76, 42.32], [-9.46, -7.29, 41.99], [-7.49, -0.76, 41.59], [-6.18, -7.31, 40.71], [-4.21, -0.78, 40.3], [-6.2, -2.31, 39.98], [-1.52, 1.26, 39.7], [-11.63, -8.94, 39.6], [-4.89, 1.31, 38.79], [-8.66, -9.1, 38.49], [-8.28, -6.37, 38.01], [-6.57, -0.16, 37.74], [-5.8, -6.94, 37.19], [-11.93, -9.17, 37.09], [-3.08, -0.22, 36.59], [-9.57, -9.78, 36.3], [-9.11, -6.84, 35.75], [-4.9, -1.72, 35.64], [-6.02, -6.98, 34.53], [-8.44, -1.3, 34.44], [-3.65, 2.21, 34.54], [-5.56, 0.59, 34.12], [-1.72, 1.04, 33.48], [-4.99, -3.9, 57.26], [-6.4, 2.6, 56.04], [-8.36, 1.09, 55.75], [-3.65, 4.67, 55.64], [-13.81, -5.57, 55.33], [-2.16, -1.7, 54.42], [-10.8, -5.79, 54.34], [-10.44, -2.99, 53.86], [-3.93, -3.08, 53.45], [-7.94, -3.61, 53.11], [-14.08, -5.77, 52.88], [-5.39, 3.35, 52.36], [-11.53, -6.39, 52.08], [-11.2, -3.57, 51.61], [-7.23, 1.94, 51.53], [-8.23, -3.84, 50.59], [-5.74, -4.46, 50.5], [-1.04, -0.88, 50.2], [-3.03, -2.41, 49.86], [-13.66, -5.46, 49.47], [-4.6, 3.95, 48.59], [-10.39, -5.48, 48.18], [-12.38, -7.01, 47.86], [-7.7, -3.44, 47.58], [-5.2, -4.06, 47.47], [-11.03, -3.37, 46.53], [-7.08, 2.07, 46.48], [-1.87, -1.5, 46.0], [-12.82, -4.8, 45.64], [-4.19, 4.27, 45.22], [-5.5, -4.28, 44.97], [-9.43, -4.76, 44.53], [-7.82, 1.5, 44.2], [-2.6, -2.09, 43.72], [-11.23, -6.19, 43.64], [-4.48, 4.04, 42.71], [-14.59, -6.15, 42.62], [-9.89, -2.57, 42.32], [-11.88, -4.1, 41.99], [-5.06, -3.96, 41.59], [-8.6, -4.12, 40.71], [-6.64, 2.41, 40.3], [-8.63, 0.88, 39.98], [-3.94, 4.45, 39.7], [-14.05, -5.75, 39.6], [-2.38, -1.93, 38.59], [-11.11, -5.96, 38.53], [-10.71, -3.07, 37.99], [-4.25, -3.32, 37.78], [-8.19, -3.67, 37.23], [-14.4, -5.88, 37.07], [-5.72, 3.09, 36.81], [-11.74, -6.4, 36.22], [-11.45, -3.78, 35.75], [-7.3, 1.47, 35.77], [-8.48, -3.86, 34.78], [-5.98, -4.44, 34.61], [-1.35, -0.97, 34.81], [-3.14, -2.54, 34.04], [-4.2, 3.65, 32.69]], "largest_force_eV_per_A": 0.039}, "notes_on_the_results": {"warnings": ["The crystals have begun to react or mix, and the values include that. These atoms have lost at least half of their shortest bonds to their own crystal, and are bonded to the other: 1 S of Sb₂S₃ (from Sb to Ga)."]}, "run_times": ["structure search with the learned potential PET-MAD and D3 (225 atoms): 439 s on 16 vCPUs (Intel Xeon).", "r²SCAN+rVV10 potentials and edges of a bulk crystal in our DFT code, 2 runs (7 to 20 atoms): 6 to 7 s each on 16 vCPUs (AMD EPYC, Intel Xeon).", "HSE06 band edges of a bulk crystal in our DFT code, 2 runs (7 to 20 atoms): 8 to 18 s each on 16 vCPUs (AMD EPYC).", "r²SCAN+rVV10 relaxation of a slab in our DFT code, 3 runs (105 to 225 atoms): 138 to 828 s each on 16 vCPUs (AMD EPYC).", "r²SCAN+rVV10 single point of a slab in our DFT code (225 atoms): 705 s on 60 vCPUs (Intel Xeon).", "r²SCAN+rVV10 single point of a slab in our DFT code, 2 runs (105 to 120 atoms): 177 to 261 s each on 16 vCPUs (AMD EPYC, Intel Xeon)."]}